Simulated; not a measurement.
{"formula": "Ba2Rh2Ir3B4", "space_group": "Fmmm", "property": "Bader charges", "method": {"name": "r²SCAN, with Bader's analysis of the density", "program": "our DFT code", "known_error": "In our tests on over 100 crystals, our DFT code's and VASP's mean charges of an element differed by 0.01 e in the median, and by about 0.3 e at most, in perchlorates, where our DFT code's match a calculation with all the electrons."}, "notes": ["A Bader charge is not an oxidation state: in a salt it's usually smaller, and in an alloy it also counts how the atoms share the space.", "Our own script averages the atoms' charges, and gives any maximum of the density on a bond between two like atoms of a non-metal or metalloid to those atoms.", "Electrons between the atoms, as in an electride, count as an atom's unless the density has a maximum there.", "The values leave out spin–orbit coupling."], "values": {"mean_charges_e": {"Ba": 1.25, "Rh": -0.23, "Ir": -0.65, "B": -0.03}, "mean_basin_volumes_Å3": {"Ba": 21.2, "Rh": 16.1, "Ir": 19.1, "B": 8.5}}, "structure": {"cell": {"a": 5.61, "b": 10.45, "c": 11.308}, "sites": [["Ba", "8i", 0, 0, 0.3565], ["Rh", "8e", 0.25, 0.25, 0], ["Ir", "4a", 0, 0, 0], ["Ir", "8f", 0.25, 0.25, 0.25], ["B", "16m", 0, 0.1649, 0.1282]], "relaxed_in": "r²SCAN", "starting_structure": "a guess, made by putting other elements into another crystal's structure, and relaxing or resizing it with learned potentials"}, "ground_state": {"method": "r²SCAN", "program": "our DFT code", "energy_above_hull_meV_per_atom": 0, "magnetic_order": "none"}, "run_times": {"this_property": ["Our DFT code, r²SCAN single point with Bader charges (11 atoms, 640 k-points): 16 s on 16 vCPUs (AMD EPYC)."]}}